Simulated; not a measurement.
{"series": "Sb clusters on bare GaN(10-10)", "what_changes": "the number of atoms", "about": "These values are gathered from the members' own records, and the series may have further members that aren't given here. A pair of members is compared in the methods that have both. The methods disagree on it if two put it in opposite orders, each by more than any stated margin, and it's otherwise too close to tell if one is within that margin. Signs are counted likewise. A percentage is null where the mean size is within the margin. Agreement between methods doesn't show that they're right.", "quantities": [{"quantity": "binding of the last atom, against a lone adatom, in eV", "methods_and_checks": ["Slab DFT in our DFT code, on the lowest flat and heaped clusters that a search with learned potentials and DFT found. Each semilocal method relaxed those, and any hybrid's or VASP's values are single points. A positive binding is a gain. One that breaks or much stretches a bond of the slab counts as reacted, and is used only where no other was found, or where most clusters react. A cluster is heaped if an atom sits on top of others, or stands over 1.2 Å above one and clearly further from the slab, so an upright one counts. Any other is called flat, and can be tilted, puckered or even three-dimensional. Either may be a saddle. This method missed our own marks against measurements. In r²SCAN+rVV10, dimers' binding on metals had a median error of 47% (0.09 eV; always guessing the measured median gives 34%), too strong in 6 of 14, with the right sign in 10 of 11 changes over 0.1 eV. Lone atoms' binding, nearly all on metals, had a median error of 26% (0.53 eV; always guessing the measured median gives 15%), too strong in 21 of 26, with the right sign in 48 of 62 changes over 0.1 eV. Whether the flat cluster of six is the lower gave the observed wetting in 50 of 59 pairs, and wrongly said 'wets' in 9 and 'does not wet' in 0, while guessing that metals alone are wetted gets 50. No nitride, silica or passivated face was among these. The search can miss a form's lowest cluster, and the slab, its mesh or a sheet's cell can be too small. A search of twice the effort from another seed, on 25 random pairs whose surface mostly stays intact, ended over 0.1 eV lower for 8 of 129 structures and as much higher for 1 (by at most 1.2 eV, or 11% of that one's binding against free atoms). It found 6 forms that the first hadn't, and missed 3. With a denser mesh (and a metal one layer thicker) or a wider sheet, the binding per atom of 12 clusters of four against free atoms moved by at most 0.09 eV (2%). Heaped less flat moved by at most 0.11 eV (10% of its mean size), but for one case whose new search missed the lowest heap, by 2.0 eV."], "members": [{"member": "2 atoms", "r²SCAN+rVV10": 1.46, "PBEsol": 1.73, "rev-vdW-DF2": 1.56, "HSE06+D3(BJ)": 1.58}, {"member": "3 atoms", "r²SCAN+rVV10": 0.5, "PBEsol": 0.64, "rev-vdW-DF2": 0.48}, {"member": "4 atoms", "r²SCAN+rVV10": 1.81, "PBEsol": 1.96, "rev-vdW-DF2": 1.92}, {"member": "5 atoms", "note": "Its own record lists doubts.", "r²SCAN+rVV10": 1.12, "PBEsol": 1.22, "rev-vdW-DF2": 1.13}, {"member": "6 atoms", "note": "Its flat form's atoms differ in height by 0.9 Å, so that form isn't a level layer. Its own record lists doubts.", "r²SCAN+rVV10": 0.65, "PBEsol": 0.82, "rev-vdW-DF2": 0.55}], "agreement": {"margin": 0.05, "all methods": {"on_each_member's_sign": {"agree": 5, "disagree": 0}, "on_each_pair's_order": {"agree": 10, "disagree": 0}}, "PBEsol against r²SCAN+rVV10": {"on_each_member's_sign": {"agree": 5, "disagree": 0}, "on_each_pair's_order": {"agree": 10, "disagree": 0}, "mean_difference": 0.166, "mean_absolute_difference_as_percent_of_the_mean_size": 15.0, "mean_absolute_difference_in_changes_between_members_as_percent_of_their_mean_size": 10.8}, "rev-vdW-DF2 against r²SCAN+rVV10": {"on_each_member's_sign": {"agree": 5, "disagree": 0}, "on_each_pair's_order": {"agree": 10, "disagree": 0}, "mean_difference": 0.02, "mean_absolute_difference_as_percent_of_the_mean_size": 6.1, "mean_absolute_difference_in_changes_between_members_as_percent_of_their_mean_size": 15.7}}}, {"quantity": "heaped less flat, for the whole cluster (positive if flat is lower), in eV", "methods_and_checks": ["Slab DFT in our DFT code, on the lowest flat and heaped clusters that a search with learned potentials and DFT found. Each semilocal method relaxed those, and any hybrid's or VASP's values are single points. A positive binding is a gain. One that breaks or much stretches a bond of the slab counts as reacted, and is used only where no other was found, or where most clusters react. A cluster is heaped if an atom sits on top of others, or stands over 1.2 Å above one and clearly further from the slab, so an upright one counts. Any other is called flat, and can be tilted, puckered or even three-dimensional. Either may be a saddle. This method missed our own marks against measurements. In r²SCAN+rVV10, dimers' binding on metals had a median error of 47% (0.09 eV; always guessing the measured median gives 34%), too strong in 6 of 14, with the right sign in 10 of 11 changes over 0.1 eV. Lone atoms' binding, nearly all on metals, had a median error of 26% (0.53 eV; always guessing the measured median gives 15%), too strong in 21 of 26, with the right sign in 48 of 62 changes over 0.1 eV. Whether the flat cluster of six is the lower gave the observed wetting in 50 of 59 pairs, and wrongly said 'wets' in 9 and 'does not wet' in 0, while guessing that metals alone are wetted gets 50. No nitride, silica or passivated face was among these. The search can miss a form's lowest cluster, and the slab, its mesh or a sheet's cell can be too small. A search of twice the effort from another seed, on 25 random pairs whose surface mostly stays intact, ended over 0.1 eV lower for 8 of 129 structures and as much higher for 1 (by at most 1.2 eV, or 11% of that one's binding against free atoms). It found 6 forms that the first hadn't, and missed 3. With a denser mesh (and a metal one layer thicker) or a wider sheet, the binding per atom of 12 clusters of four against free atoms moved by at most 0.09 eV (2%). Heaped less flat moved by at most 0.11 eV (10% of its mean size), but for one case whose new search missed the lowest heap, by 2.0 eV."], "members": [{"member": "3 atoms", "r²SCAN+rVV10": 1.25, "PBEsol": 1.32, "rev-vdW-DF2": 1.28}, {"member": "4 atoms", "r²SCAN+rVV10": 0.9, "PBEsol": 0.79, "rev-vdW-DF2": 0.98, "HSE06+D3(BJ)": 1.1}, {"member": "5 atoms", "note": "Its own record lists doubts.", "r²SCAN+rVV10": 1.05, "PBEsol": 1.03, "rev-vdW-DF2": 1.14}, {"member": "6 atoms", "note": "Its flat form's atoms differ in height by 0.9 Å, so that form isn't a level layer. Its own record lists doubts.", "r²SCAN+rVV10": -0.56, "PBEsol": -0.58, "rev-vdW-DF2": -0.58, "HSE06+D3(BJ)": -0.53}], "agreement": {"margin": 0.05, "all methods": {"on_each_member's_sign": {"agree": 4, "disagree": 0}, "on_each_pair's_order": {"agree": 6, "disagree": 0}}, "PBEsol against r²SCAN+rVV10": {"on_each_member's_sign": {"agree": 4, "disagree": 0}, "on_each_pair's_order": {"agree": 6, "disagree": 0}, "mean_difference": -0.02, "mean_absolute_difference_as_percent_of_the_mean_size": 5.9, "mean_absolute_difference_in_changes_between_members_as_percent_of_their_mean_size": 9.7}, "rev-vdW-DF2 against r²SCAN+rVV10": {"on_each_member's_sign": {"agree": 4, "disagree": 0}, "on_each_pair's_order": {"agree": 6, "disagree": 0}, "mean_difference": 0.045, "mean_absolute_difference_as_percent_of_the_mean_size": 5.9, "mean_absolute_difference_in_changes_between_members_as_percent_of_their_mean_size": 6.8}, "HSE06+D3(BJ) against r²SCAN+rVV10": {"on_each_member's_sign": {"agree": 2, "disagree": 0}, "on_each_pair's_order": {"agree": 1, "disagree": 0}, "mean_difference": 0.115, "mean_absolute_difference_as_percent_of_the_mean_size": 15.8, "mean_absolute_difference_in_changes_between_members_as_percent_of_their_mean_size": 11.6}}}]}